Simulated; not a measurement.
{"formula": "Bi3ScCr2O12", "space_group": "C2/c", "property": "orbital make-up of the electronic states", "method": {"name": "r²SCAN, with Löwdin's projections of the states", "program": "our DFT code", "known_error": "In our tests on 61 crystals, our DFT code and VASP agreed within 0.05 eV on a centre and 1 point on a share nine times in ten, but another choice of orbitals often changes a share by 10 to 60% of itself, and typically moves a centre by 0.1 eV, or by 0.3 for an early metal's d and 0.7 for a metal's p."}, "notes": ["Our DFT code projects the states on free atoms' orbitals, made orthogonal by Löwdin's method, and our own script averages over energy, so counts and shares are approximate.", "A shell's centre is the mean energy of the middle 80% of its filled states, over all its element's atoms, and its marks are the means around their 10% and 90% points. Its count includes its share of the bonds, so a formally empty shell has one too.", "What a shell has below the lowest energy that is counted, as in the 2s bands of N, O and F, is left out, so its count can be short.", "Energies are from the valence-band top, and states are counted down to −12 eV, or −17 for Bi 6s. A shell may have gaps between its marks, so its centre is a mean and needn't be a level. Weight in a distant band can pull a mark far out, and the centre too.", "The shares of the highest filled and the lowest empty state are means over any states that are degenerate with them. Those within 0.3 eV can differ, since a flatter band nearby can outweigh that state.", "The rest of the states lies in shells that aren't named, such as most elements' outer s, or in no orbital, as between the atoms. Most metals' empty p shells aren't projected on, so their neighbours' counts and shares take in part of that weight.", "The d shell of Sc is wide enough to take in part of the neighbours' states, so its weight in the filled states can be too high.", "These states are calculated without spin–orbit coupling, which would split Bi 6p."], "values": {"filled_shells": {"Bi 6s": {"electrons_per_atom": 1.7, "centre_eV": -7.78, "lower_mark_eV": -9.6, "upper_mark_eV": -0.8}, "Bi 6p": {"electrons_per_atom": 1.2, "centre_eV": -3.6, "lower_mark_eV": -5.1, "upper_mark_eV": -1.2}, "Sc 3d": {"electrons_per_atom": 1.1, "centre_eV": -2.57, "lower_mark_eV": -4.6, "upper_mark_eV": -0.9}, "Cr 3d": {"electrons_per_atom": 3.9, "centre_eV": -4.16, "lower_mark_eV": -5.1, "upper_mark_eV": -2.7}, "O 2p": {"electrons_per_atom": 4.8, "centre_eV": -2.54, "lower_mark_eV": -4.8, "upper_mark_eV": -0.8}}, "shares_within_0.3_eV_of_the_valence_band_top_percent": {"O 2p": 76, "Bi 6s": 15, "Bi 6p": 4, "Cr 3d": 2, "Sc 3d": 1, "the rest": 2}, "shares_within_0.3_eV_of_the_conduction_band_bottom_percent": {"Cr 3d": 52, "O 2p": 33, "Bi 6p": 9, "Sc 3d": 1, "the rest": 5}, "shares_of_the_highest_filled_state_percent": {"O 2p": 75, "Bi 6s": 17, "Bi 6p": 5, "Cr 3d": 1, "the rest": 1}, "shares_of_the_lowest_empty_state_percent": {"Cr 3d": 52, "O 2p": 29, "Bi 6p": 11, "Sc 3d": 1, "the rest": 7}}, "structure": {"cell": {"a": 16.437, "b": 11.748, "c": 5.263, "beta": 102.79}, "sites": [["Bi", "4e", 0, 0.1692, 0.25], ["Bi", "8f", 0.1596, 0.3827, 0.4313], ["Sc", "4e", 0, 0.5855, 0.25], ["Cr", "8f", 0.1688, 0.1304, 0.9409], ["O", "8f", 0.0473, 0.3002, 0.5215], ["O", "8f", 0.0854, 0.4756, 0.0881], ["O", "8f", 0.0962, 0.0475, 0.7942], ["O", "8f", 0.1245, 0.2178, 0.1318], ["O", "8f", 0.2056, 0.2022, 0.7254], ["O", "8f", 0.2527, 0.4416, 0.8796]], "relaxed_in": "r²SCAN", "starting_structure": "a guess, made by putting other elements into another crystal's structure, and relaxing or resizing it with learned potentials"}, "ground_state": {"method": "r²SCAN", "program": "our DFT code", "energy_above_hull_meV_per_atom": 0, "magnetic_order": "none"}, "notes_on_the_results": {"notes": ["The remaining notes are on the crystal's structure and ground state.", "Without spin–orbit coupling, a wide gap in r²SCAN of an oxide of Bi is typically within about 10% of the measured edge of absorption."]}, "run_times": {"this_property": ["Our DFT code, r²SCAN single point with density of states (36 atoms, 45 k-points, 396-point k-mesh for the density of states): 82 s on 16 vCPUs (AMD EPYC)."]}}